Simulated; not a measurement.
{"title": "Ordered monolayers of R–SO₃H (R = butyl) on bare monoclinic HfO₂(-111)", "method": "Plane-wave PAW DFT in VASP 6.6.1, at 0 K with no vibrations. rev-vdW-DF2 relaxed the structures, and r²SCAN+rVV10, optB88-vdW and BEEF-vdW are single points on those. The three vdW-DFs use VASP's recommended PAW datasets at 500 eV, and r²SCAN+rVV10 harder ones at 600 eV. The single points have real-space projectors, a dipole correction and on a metal a finer mesh of k-points than the relaxations. Smearing is Gaussian, of 0.15 eV on a metal and otherwise 0.03, and energies are extrapolated to none. At each density, rigid molecules with extended chains were packed from random starts, the learned potential PET-MAD-S with D3 relaxed and varied the best of those, and DFT relaxed the lowest few. The free molecule is the lowest of up to four conformers, with its chain extended. A second search on the potential began from the lowest arrangements of the heads and their protons that it had found with ethyl tails. Where a layer seemed to lie too high it had a further start, which was built from a like layer with another tail or on a like face, or came from a longer search on the potential.", "known_errors": "This kind of calculation missed our marks against measured monolayers, each of which was compared at its measured density, or else at the one with the lowest energy per molecule. For 33 layers the change of work function was off by 0.5 to 0.6 eV (69 to 87%, by the functional), mostly too negative, which is about as poor as guessing one value. Only 8 of those were measured from a clean face, and there rev-vdW-DF2 was off by 0.4 eV (56%). The tilts of 22 were off by 23° (109%), mostly too large. The thicknesses of 13 were off by 18%, and the densities of 18 by 19%, both mostly too small. The energies are unchecked. A second, harder search of 55 random layers found a packing over 0.1 eV lower for 3 of them, by up to 0.3 eV (16%). It moved their changes of work function, which depend strongly on the packing, by about 0.14 eV (12%) on average, and by up to 1.6 eV. Finer k-points moved 16 layers' energies by at most 0.02 eV (0.3% on average). The layer is a perfect crystal with at most three molecules in its cell, on a flat face. So small a cell can space the heads unevenly, which overstates a layer's crowding. A real layer has disordered chains, domains and pinholes, and may rebuild the face, as thiolates do on Cu, Ag and Au by binding adatoms. The search started from the stated form of the head, with acidic protons free to move, so another form may be lower. No barrier to forming the layer, or to its falling apart, was calculated. The energies leave out the entropy that a gas loses on binding, and any solvent, so they don't by themselves say which density forms. ", "face": {"name": "bare monoclinic HfO₂(-111)", "made": "The slab was cut from the bulk crystal, with 3 trilayers, of which the lowest is held. Its back is bare and relaxed. It keeps the lattice constants of r²SCAN+rVV10, and was relaxed again in each layer's own cell."}, "molecule": {"formula": "C₄H₁₀O₃S", "smiles": "OS(=O)(=O)CCCC", "R": "butyl"}, "equation": "R–SO₃H → RSO₃* + H*", "notation": "* marks what is on the face, and a negative energy is downhill from the clean face and the gas. The H* is on one of the face's anions. A tilt is from the face's normal, and the thickness runs from the clean face's highest atom to each molecule's highest, both other than H, and is averaged over the cell's molecules. The change of work function is that of the vacuum level over the face, against that under the slab. It leaves out band bending.", "layers": [{"molecules_per_nm²": 4.58, "area_per_molecule_Å²": 21.8, "molecules_in_the_cell": 2, "k_points": "3×3", "energy_of_the_equation_per_molecule_eV": {"rev-vdW-DF2": -2.59, "r²SCAN+rVV10": -2.91, "optB88-vdW": -2.84, "BEEF-vdW": -2.05}, "energy_per_area_in_rev-vdW-DF2_eV_per_nm²": -11.9, "change_of_work_function_eV": {"rev-vdW-DF2": -1.13, "r²SCAN+rVV10": -1.06, "optB88-vdW": -1.12, "BEEF-vdW": -0.98}, "tilt_of_each_tail_degrees": [13, 25], "thickness_Å": 7.1, "gauche_bonds_within_the_cell's_tails": 0, "each_molecule's_bonds_to_the_face_Å": ["O–Hf 2.13", "O–Hf 2.14, O–Hf 2.26"], "packings_relaxed_with_the_potential": 479, "DFT's_other_packings_above_it_eV_per_molecule": [0.12, 0.17]}, {"molecules_per_nm²": 2.29, "area_per_molecule_Å²": 43.7, "molecules_in_the_cell": 1, "k_points": "3×3", "energy_of_the_equation_per_molecule_eV": {"rev-vdW-DF2": -3.43, "r²SCAN+rVV10": -3.78, "optB88-vdW": -3.68, "BEEF-vdW": -2.91}, "energy_per_area_in_rev-vdW-DF2_eV_per_nm²": -7.8, "change_of_work_function_eV": {"rev-vdW-DF2": -1.31, "r²SCAN+rVV10": -1.29, "optB88-vdW": -1.31, "BEEF-vdW": -1.22}, "tilt_of_each_tail_degrees": [80], "thickness_Å": 3.8, "gauche_bonds_within_the_cell's_tails": 0, "each_molecule's_bonds_to_the_face_Å": ["O–Hf 2.21, O–Hf 2.22"], "packings_relaxed_with_the_potential": 218, "DFT's_other_packings_above_it_eV_per_molecule": [0.02, 0.03, 0.09, 0.22]}], "between_the_densities": {"molecules_per_nm²_with_the_lowest_energy_per_molecule": {"rev-vdW-DF2": 2.29, "r²SCAN+rVV10": 2.29, "optB88-vdW": 2.29, "BEEF-vdW": 2.29}, "one_density_is_within_0.05_eV_of_the_lowest_in_every_method": true, "energy_of_each_added_molecule_eV": {"from 2.29 to 4.58 per nm²": {"rev-vdW-DF2": -1.8, "r²SCAN+rVV10": -2.0, "optB88-vdW": -2.0, "BEEF-vdW": -1.2}}, "note": "An added molecule's energy is a small difference between two layers, which magnifies their errors several times."}, "structure_of_one_layer": {"molecules_per_nm²": 4.58, "cell_Å": [[6.265, 3.678, 0.0], [-5.605, 3.678, 0.0], [0.0, 0.0, 36.0]], "atoms_Å": ["O -3.95 3.17 1.00 held", "O 4.99 4.09 1.45 held", "O -1.22 4.18 1.55 held", "Hf -2.43 2.31 1.90 held", "O 2.56 4.31 1.95 held", "Hf 3.79 2.56 2.16 held", "Hf 0.65 3.77 2.45 held", "O 1.77 1.99 2.14 held", "Hf -5.03 3.99 2.42 held", "O 0.22 5.78 2.94 held", "O -0.57 2.21 3.15 held", "O -3.36 3.06 3.49 held", "O 3.72 2.88 4.13", "O 1.03 3.83 4.51", "O 0.24 0.28 4.74", "Hf -0.12 5.71 5.05", "O -1.38 4.10 5.26", "Hf -0.28 2.25 5.31", "Hf -3.34 3.49 5.49", "O -2.23 1.68 5.51", "Hf 2.79 3.78 5.74", "O 1.79 1.81 6.08", "O 1.62 5.60 6.26", "O 4.51 2.94 6.60", "O -0.30 2.59 7.35", "O -3.01 3.44 7.68", "O 2.48 3.73 7.85", "Hf 1.44 1.68 8.18", "O -5.40 3.78 8.50", "Hf 1.94 5.64 8.44", "Hf 4.47 3.17 8.63", "O -0.00 5.07 8.50", "Hf -1.25 3.56 8.95", "O -2.29 1.54 9.40", "O -2.39 5.35 9.19", "O 0.53 2.69 9.75", "O -2.27 1.77 12.29", "S -1.52 3.03 12.38", "O -1.59 3.73 11.04", "O -0.14 2.92 12.85", "C -2.37 4.15 13.48", "C -2.37 3.64 14.92", "C -3.07 4.63 15.85", "C -3.01 4.19 17.31", "H -3.38 4.29 13.06", "H -1.84 5.11 13.38", "H -2.86 2.65 14.97", "H -1.33 3.48 15.25", "H -4.11 4.76 15.53", "H -2.60 5.62 15.74", "H -3.49 3.21 17.45", "H -3.53 4.91 17.97", "H -1.97 4.11 17.66", "O 1.66 5.67 10.56", "S 0.84 6.66 11.35", "O -0.54 6.71 10.81", "O 1.51 7.95 11.42", "C 0.79 5.99 12.99", "C 0.10 6.93 13.97", "C 0.17 6.40 15.41", "C -0.48 7.37 16.40", "H 1.85 5.82 13.22", "H 0.33 4.99 12.91", "H 0.56 7.93 13.91", "H -0.95 7.08 13.67", "H 1.23 6.24 15.69", "H -0.31 5.42 15.47", "H 0.04 8.34 16.40", "H -0.46 6.97 17.43", "H -1.53 7.56 16.13", "H -2.35 1.48 10.40", "H 0.64 2.35 10.67"]}, "run_times": ["rev-vdW-DF2 relaxation of a molecule in VASP, with the learned potential PET-MAD-S choosing the steps, 3 runs (18 atoms): 219 to 421 s each on 32 vCPUs (AMD EPYC, Intel Xeon).", "single points of a molecule in VASP, in rev-vdW-DF2, optB88-vdW, BEEF-vdW (18 atoms): 311 s on 32 vCPUs (AMD EPYC).", "single points of a molecule in VASP, in r²SCAN+rVV10 (18 atoms): 372 s on 32 vCPUs (AMD EPYC).", "search over packings with the learned potential PET-MAD-S and D3, 6 runs (60 to 72 atoms): 395 to 876 s each on 32 vCPUs (AMD EPYC, Intel Xeon).", "rev-vdW-DF2 relaxation in VASP, with the learned potential PET-MAD-S choosing the steps, 8 runs (54 to 72 atoms): 347 to 2,545 s each on 32 vCPUs (AMD EPYC, Intel Xeon).", "rev-vdW-DF2 relaxation in VASP, with the learned potential PET-MAD-S choosing the steps, 3 runs (36 atoms): 547 to 1,447 s each on 16 vCPUs (AMD EPYC, Intel Xeon).", "single points in VASP, in rev-vdW-DF2, optB88-vdW, BEEF-vdW, 2 runs (54 to 72 atoms): 349 to 362 s each on 32 vCPUs (Intel Xeon).", "single points in VASP, in r²SCAN+rVV10, 3 runs (36 to 72 atoms): 588 to 1,269 s each on 32 vCPUs (AMD EPYC, Intel Xeon).", "single points in VASP, in rev-vdW-DF2, with spin, 2 runs (54 to 72 atoms): 308 to 439 s each on 32 vCPUs (AMD EPYC, Intel Xeon).", "single points in VASP, in rev-vdW-DF2, optB88-vdW, BEEF-vdW (36 atoms): 701 s on 16 vCPUs (AMD EPYC).", "search over packings with the learned potential PET-MAD-S and D3, 6 runs (48 to 54 atoms): 211 to 432 s each on 16 vCPUs (AMD EPYC, Intel Xeon)."]}